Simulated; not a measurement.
{"step": "CNH2* → NH2* + C*", "face": "Ru(0001)", "method": "r²SCAN+rVV10 single points in two plane-wave PAW programs, our DFT code and VASP 6.6.1 (at 600 eV, mostly on its GW or hard potentials, with real-space projectors and from a rough start in RPBE), on a saddle and the minima on its two sides, as rev-vdW-DF2 made them from a learned potential's path. They share the slab of 64 atoms, the k-mesh and the smearing. Both values are without spin, so that they can be compared. rev-vdW-DF2 found no moment at the saddle, though r²SCAN may have a lower, magnetic state. The minima needn't be the lowest states of the reactants and products, and a star marks what is adsorbed. This tests the programs, and says nothing of the functional's own error.", "bonded": {"before": "C to 3 Ru; N to 1 Ru", "top": "C to 3 Ru; N to 1 Ru", "after": "C to 3 Ru; N to 2 Ru"}, "top_above_the_minimum_before_it_eV": {"our DFT code": 1.429, "VASP": 1.431, "difference": "0.002 eV, 0.1% of their mean size"}, "top_above_the_minimum_after_it_eV": {"our DFT code": 1.537, "VASP": 1.537, "difference": "0.000 eV, 0.0% of their mean size"}, "run_times": ["r²SCAN+rVV10 single point on a slab in our DFT code, with a search for lower electronic states, 3 runs (68 atoms): 99 to 125 s each on 16 vCPUs (AMD EPYC)."]}